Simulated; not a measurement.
{"series": "Local modes of B on a site of Ge paired with another defect, in SiGe, ordered as zinc blende (the real alloy is random)", "what_changes": "the partner, with the pair's charge", "about": "These values are gathered from the members' own records, and the series may have further members that aren't given here. A pair of members is compared in the methods that have both. The methods disagree on it if two put it in opposite orders, each by more than any stated margin, and it's otherwise too close to tell if one is within that margin. Signs are counted likewise. A percentage is null where the mean size is within the margin. Agreement between methods doesn't show that they're right.", "quantities": [{"quantity": "the harmonic wavenumber of the highest local vibrational mode of the defect's light atoms and their neighbours, in cm⁻¹", "methods_and_checks": ["Plane-wave PAW DFT in VASP, by finite displacements, in cells of 64 to 224 sites. Each method relaxes the defect itself, on one fixed lattice. A mode counts as local only outside the host's phonon bands, so a defect with none may still vibrate faster than one whose mode lies in a gap between them. Another method's value is for the mode that is highest in r²SCAN, though it may not be that method's own highest. It's r²SCAN's value times their ratio, which may be from a smaller cell or fewer k-points. A small v is a vacancy. For modes of heavier atoms, r²SCAN passed a check against 45 measured lines in semiconductors, with none in an oxide. It found no mode for one. Its harmonic values of the rest were 2.0% off on average and 9% at worst, and its changes between defects in one host were 8% off, with the right sign in 269 of the 270 that were over 3%. HSE06 was about 2% off, and PBEsol and RPBE 3 to 4% too low."], "members": [{"member": "B_Ge–v_Si(+1)", "note": "In r²SCAN it lies 63% above the host's phonon bands. The light atom with the largest share is B (79%), which is nearest to Si at 2.04 Å and Si at 2.04 Å.", "r²SCAN": 676.0, "HSE06": 687.0, "PBEsol": 680.0, "RPBE": 690.0}, {"member": "B_Ge–v_Si(-1)", "note": "In r²SCAN it lies 64% above the host's phonon bands. The light atom with the largest share is B (80%), which is nearest to Si at 2.03 Å and Si at 2.03 Å. Its spin is undecided. A small gap between its levels may soften it.", "r²SCAN": 682.0, "HSE06": 693.0, "PBEsol": 683.0, "RPBE": 689.0}, {"member": "B_Ge–v_Si(0)", "note": "In r²SCAN it lies 64% above the host's phonon bands. The light atom with the largest share is B (80%), which is nearest to Si at 2.03 Å and Si at 2.03 Å. A small gap between its levels may soften it. It's sensitive to the cell's size.", "r²SCAN": 682.0, "PBEsol": 689.0, "RPBE": 693.0}, {"member": "B_Ge–P_Ge(0)", "note": "In r²SCAN it lies 44% above the host's phonon bands. The light atom with the largest share is B (81%), which is nearest to Si at 2.10 Å and Si at 2.10 Å.", "r²SCAN": 601.0, "HSE06": 616.0, "PBEsol": 605.0, "RPBE": 610.0}, {"member": "B_Ge–P_Si(0)", "note": "In r²SCAN it lies 40% above the host's phonon bands. The light atom with the largest share is B (81%), which is nearest to P at 2.09 Å and Si at 2.12 Å.", "r²SCAN": 582.0, "HSE06": 598.0, "PBEsol": 580.0, "RPBE": 590.0}, {"member": "B_Ge–Sb_Si(0)", "note": "In r²SCAN it lies 49% above the host's phonon bands. The light atom with the largest share is B (81%), which is nearest to Si at 2.09 Å and Si at 2.09 Å.", "r²SCAN": 618.0, "HSE06": 637.0, "PBEsol": 624.0, "RPBE": 633.0}], "agreement": {"margin": 10.0, "all methods": {"on_each_member's_sign": {"agree": 6, "disagree": 0}, "on_each_pair's_order": {"agree": 12, "disagree": 0, "too_close_to_tell": 3}}, "PBEsol against r²SCAN": {"on_each_member's_sign": {"agree": 6, "disagree": 0}, "on_each_pair's_order": {"agree": 12, "disagree": 0, "too_close_to_tell": 3}, "mean_difference": 3.33, "mean_absolute_difference_as_percent_of_the_mean_size": 0.6, "mean_absolute_difference_in_changes_between_members_as_percent_of_their_mean_size": 7.5}, "RPBE against r²SCAN": {"on_each_member's_sign": {"agree": 6, "disagree": 0}, "on_each_pair's_order": {"agree": 12, "disagree": 0, "too_close_to_tell": 3}, "mean_difference": 10.7, "mean_absolute_difference_as_percent_of_the_mean_size": 1.7, "mean_absolute_difference_in_changes_between_members_as_percent_of_their_mean_size": 7.5}, "HSE06 against r²SCAN": {"on_each_member's_sign": {"agree": 5, "disagree": 0}, "on_each_pair's_order": {"agree": 9, "disagree": 0, "too_close_to_tell": 1}, "mean_difference": 14.4, "mean_absolute_difference_as_percent_of_the_mean_size": 2.3, "mean_absolute_difference_in_changes_between_members_as_percent_of_their_mean_size": 7.6}}}]}